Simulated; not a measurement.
{"film": "amorphous In–Ga oxide (In:Ga = 2:1)", "defect": "one Cl in place of an O", "series": "Cl atoms in place of O in amorphous In–Ga oxide (In:Ga = 2:1), from site to site", "method": "Plane-wave PAW DFT in our DFT code, at the one k-point (¼, ¼, ¼) and at the film's own fixed lattice. r²SCAN found the structures, with the middle of a smooth cutoff at 330 eV in the searches and then at 540 eV. HSE06, DD-PBE0 and HISS are single points at those structures, at 510 eV. DD-PBE0 has 1/ε∞ = 0.259 of exact exchange, by the film's calculated ε∞, and HISS is a double range-separated hybrid. An even number of electrons was relaxed without spin, and then tested for a lower magnetic state in r²SCAN, but not in the hybrids. \"HSE06, relaxed\" is no single point, but has each structure converged again in HSE06. At each charge DFT relaxed starting structures about the site. Where a first round of those gave a form of the wanted sort, with an even number of electrons, a learned potential proposed more. The lowest form of that sort was taken, which needn't be the lowest in the cell. Where hops were searched, it then settled, step by step, into any lower minimum that it reaches with its charge kept, either over less than 0.2 eV or, if that minimum is no hop away, by a way no higher than its lowest hop. The film wasn't annealed about it. At +1 it's the ion Cl⁻ at the chosen O's site, or within 2.5 Å of it. At −1, r²SCAN searched for a form that traps two further electrons on metals, of which one lies within 4.2 Å of that site or of the ion. Where there is none, or the level (+1/−1) lies over the conduction edge, it's a shallow donor as far as this search shows, and any such trap is at most metastable. Its starts had the ion at or beside its site, so that form and level are for an ion that has had no time to diffuse away. Parting into a neutral vacancy and a distant ion is often lower, and is estimated apart, where both were calculated. That adds the vacancy's formation energy to that of the added ion that is its cell's lowest in r²SCAN, with no interaction or barrier. Charge 0 wasn't searched, since all three traps of one electron that we tested gave it to the band in a larger cell. A hop moves the defect by over 1.5 Å, or changes which anions are bonded to each other. It keeps its charge all the way, and in r²SCAN has a barrier back of at least 0.15 eV. Ways on which the charge leaves for a band weren't aimed at, and don't count. A move of under 2.5 Å counts only if the ion both loses a metal and gains one. Changing places with an O was hardly searched. A hop may only cross the void that it's in, and leaving that can take several times as much, so the lowest doesn't show how mobile it is. Its hops were aimed at places between the film's atoms. Most leave its own site vacant, though an O may move in. Those by way of a second vacancy, which may be far lower, weren't searched. A hop's barrier is r²SCAN's highest saddle over the start, with no zero-point energy or correction for images. Where it has several, those within 0.1 eV of that one were tested too, and some lower ones, as where its prefactor is large. Its rate adds the waiting time over any of them that lengthens the wait by a quarter or more in some method. An untested one may still be the slowest. A rate is along that one way, and counts no time in any minimum but the start. A hop's end may fall further. A single hop may be undone, so these aren't the activation energies of diffusion. Climbing-image nudged elastic bands (NEBs) ran towards the likeliest neighbouring minima. A saddle was sought at each hump, and any that converged was relaxed down both sides, until saddles, or NEBs with no hump, joined the two ends, or a few rounds had run. The lowest hops found are given, with each sort of end in turn. Rates are from harmonic transition-state theory with quantum modes and no thermal expansion, times Skodje and Truhlar's tunnelling factor for a parabolic barrier. A prefactor is one saddle's rate divided by exp(−barrier/kT), so it includes the zero-point energy, which the barrier leaves out. Every method's rate has r²SCAN's prefactor, in which any other mode within 15 cm⁻¹ of zero counts as 15. The modes are the whole cell's, at the lower cutoff. Structures and charges are r²SCAN's. A way that was still unjoined after a few rounds of NEBs was dropped, unless those put it under every joined hop, in which case more were run. In, Ga and Zn count as bonded to O, F or N within 2.65, 2.35 and 2.5 Å, and to Cl within 0.35 more. Two anions are bonded within 2.1 Å, or 2.3 with Cl. A metal's count of O leaves out an added O₂. Its bond to O is broken or made if it passes that length by 0.15 Å on both sides.", "film's_making": "The film is modelled by 8 cubic, periodic and stoichiometric cells of 180 atoms, with no surface and no hydrogen of their own. A learned potential cooled each from a melt, at 10 K/ps from 1,900 to 700 K, at no pressure. r²SCAN relaxed the cells to zero pressure, though a cube keeps a shear stress of about 1 GPa, and aged them: it put a vacancy (neutral, and +2) or a proton at each O, or a hydride beside each metal atom, relaxed, undid that and relaxed again, and kept any form that was over 0.04 eV lower with no O–O or metal–metal bond. A wider search can still find lower ones. A sputtered or ALD film isn't made so, and its structure may differ.", "known_errors": "At 14 sites of seven such defects in two compositions, r²SCAN's search was repeated with about twice the starts and paths. Two, of F and Cl in an O's place, found lower starts and hadn't ended. Of the others' 14 lowest barriers, eight stayed within 0.05 eV, and six fell, by 3 to 23%, so a lower hop is often missed. Converged again in cells four times as large, in r²SCAN at the lower cutoff, 13 barriers moved by 0.06 eV (root mean square; 4% of their mean), and one of them by about 20%. Another, which moves 26 atoms, didn't converge there. At the same structures, 94 r²SCAN barriers, none of them O₂'s, differed in VASP by 0.05 eV (root mean square; 4% of their mean), and the oxide ion's by 9%. Against the RPA at the same structures, 131 barriers of F, Cl, N₂ and the oxide ion differed by 8% in r²SCAN, 4% in HSE06, 5% in DD-PBE0 and 14% in HISS (root mean squares, over their mean of 1.3 eV). These defects' prefactors weren't tested, and nor was the harmonic approximation.", "lab_check": "We know of no measured barrier or rate that is surely this defect's, so these values are unchecked.", "cell": {"atoms": "In48 Ga24 O108", "side_Å": 13.15, "film's_density_g/cm³": 6.44}, "site": "cell 2, site 149 (In4), an O that was chosen at random, apart from its cell's others", "charges": [{"charge": "+1", "start": {"it_is": "a chloride ion", "its_anions": [{"atom": "Cl", "its_metals_(and_how_many_O_each_has)": "In at 2.41 Å (5 O), In at 2.50 Å (4 O), In at 2.56 Å (5 O), In at 2.94 Å (6 O)", "Bader_charge_e": -0.65}]}, "search": "18 relaxations at neighbouring places, 24 NEBs and 24 saddles, some of which may be the same", "hops": [{"hop": "Cl moves to another place", "its_move_Å": 2.54, "its_metals": {"kept": "In", "lost": "In3", "gained": "In2"}, "from_its_site_at_the_start_and_the_end_Å": [0.4, 2.7], "an_O_ends_within_1_Å_of_where_it_was": false, "saddles_on_the_way": 4, "film's_change": {"furthest_move": "O by 4.25 Å", "move_over_0.5_Å": "4 O, 1 Cl, 1 In and 1 Ga", "bonds_broken": "8 In–O and 2 Ga–O", "bonds_made": "5 In–O and 3 Ga–O"}, "saddle": {"its_unstable_mode_moves_most": "O", "its_anions": [{"atom": "Cl", "its_metals_(and_how_many_O_each_has)": "In at 2.39 Å (4 O), In at 2.58 Å (5 O), In at 2.62 Å (5 O)", "Bader_charge_e": -0.6}], "moving_O's_metals": "In at 2.02 Å (6 O), In at 2.08 Å (7 O), In at 2.51 Å (5 O)", "atoms_within_3.5_Å_of_the_moving_O_xyz": "O 0.00 0.00 0.00; In -1.07 0.78 1.52; In -0.69 -1.65 -1.06; In 1.51 -1.39 1.44; Cl 2.49 0.56 0.06; O -2.51 -0.67 0.21; O 1.12 -2.49 -0.29; O 0.70 0.17 2.66; O 0.49 -0.43 -2.80; In -0.82 2.70 -1.30; O -2.26 2.16 0.14; O -2.11 1.08 -2.27; Ga -3.17 0.76 -0.77", "imaginary_wavenumber_cm⁻¹": 129}, "end": {"it_is": "a chloride ion", "its_anions": [{"atom": "Cl", "its_metals_(and_how_many_O_each_has)": "In at 2.54 Å (4 O), In at 2.61 Å (5 O), In at 2.75 Å (5 O)", "Bader_charge_e": -0.65}]}, "end_over_the_start_eV": {"r²SCAN": 0.57, "HSE06": 0.54, "DD-PBE0": 0.54, "HISS": 0.54, "HSE06, relaxed": 0.52}, "barrier_eV": {"r²SCAN": 1.36, "HSE06": 1.34, "DD-PBE0": 1.35, "HISS": 1.44, "HSE06, relaxed": 1.33}, "barrier's_range_across_methods": {"eV": 0.12, "percent_of_their_mean": 9}, "zero-point_change_eV": 0.02, "rates": {"100 °C": {"prefactor_THz": 1.1, "log10_of_the_rate_per_second": {"r²SCAN": -6.4, "HSE06": -6.0, "DD-PBE0": -6.2, "HISS": -7.4, "HSE06, relaxed": -5.9}, "range_in_decades": 1.6}, "250 °C": {"prefactor_THz": 1.2, "log10_of_the_rate_per_second": {"r²SCAN": -1.1, "HSE06": -0.8, "DD-PBE0": -0.9, "HISS": -1.8, "HSE06, relaxed": -0.7}, "range_in_decades": 1.1}, "400 °C": {"prefactor_THz": 1.2, "log10_of_the_rate_per_second": {"r²SCAN": 1.9, "HSE06": 2.1, "DD-PBE0": 2.0, "HISS": 1.3, "HSE06, relaxed": 2.2}, "range_in_decades": 0.9}}}], "barriers_of_the_other_hops_that_were_found,_in_r²SCAN_at_the_lower_cutoff_eV": [1.39, 2.37, 2.59, 2.65], "notes": ["r²SCAN's search also met a minimum 1.08 eV under the start, with the defect 3.4 Å away and 8 of the atoms moved by over 0.5 Å."]}], "note_on_the_runs": "A run of rough relaxations has up to four, with the time of all and the steps of the longest.", "run_times": ["rough r²SCAN relaxations of a search, in our DFT code, 5 runs (180 atoms): 686 to 2,287 s each on 4 vCPUs (Intel Xeon).", "rough r²SCAN bands, with their saddles and descents, in our DFT code, 24 runs (180 atoms): 165 to 6,904 s each on 4 vCPUs (AMD EPYC, Intel Xeon).", "r²SCAN saddle search and single point, in our DFT code (180 atoms): 202 s on 8 vCPUs (AMD EPYC).", "single points in HSE06, DD-PBE0, HISS, with the search for lower states, in our DFT code, 2 runs (180 atoms): 42 to 52 s each on one H100.", "HSE06 saddle search and single point, in our DFT code (180 atoms): 32 s on one H100.", "r²SCAN relaxation and single point, in our DFT code (180 atoms): 190 s on 8 vCPUs (AMD EPYC).", "HSE06 relaxation and single point, in our DFT code (180 atoms): 25 s on one H100.", "the whole cell's rough r²SCAN force constants, by finite differences, in our DFT code, 2 runs (180 atoms): 220 to 221 s each on one H100."]}